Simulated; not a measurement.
{"subject": "a clean grain boundary", "material": "TiSi2 (C54)", "boundary": "(133) twin boundary", "method": "Plane-wave PAW DFT in our DFT code, at 0 K, without vibrations or spin–orbit coupling. The cell is a periodic bicrystal of 84 atoms, with two equivalent boundaries about 13 Å apart. r²SCAN relaxed its atoms (to 0.01 eV/Å, from a shaken start in place of the program's test for saddles) and its third vector, with the other two held at r²SCAN's bulk lattice. The boundary's energy is the bicrystal's excess over the perfect crystal, on the same k-points in the plane. The work of separation is the energy to part one boundary into two faces in the same repeat, so it has no plastic work and no larger reconstruction. The faces are as the cut leaves them, and may keep part of the boundary. r²SCAN relaxed the faces on a coarser mesh, and their energy is on the bicrystal's. The values in PBEsol and RPBE are single points on r²SCAN's structures, scaled evenly to each method's own bulk volume. The bicrystal's mesh has 76 k-points, a Gaussian smearing of 0.15 eV is extrapolated to none, and the smooth cutoff's middle is 450 eV in r²SCAN, 450 eV in PBEsol and 450 eV in RPBE. The search for lower electronic states was on for these energies.", "search": "Potentials only proposed the structures. 491 trials, many with annealing, varied the grains' slide and the boundary's number of atoms, in repeats of up to 2 coincidence cells, at the crystal's own composition. Most ran on the learned potential NEP89, and the learned potential PET-MAD ranked the best. The first two searches, which were independent, ended on the same energy. No other form came close on the potential, and r²SCAN relaxed this one. The cut is the weakest that the potential found among 80 flat and wavy ones, with the two weakest compared in r²SCAN.", "lab_check": "Our energies of conducting compounds' boundaries have no lab check, as we found no usable measurement.", "our_tests": "These are of samples from all our crystals. Of 62 boundaries searched again, about three times as long and from other seeds, 4 fell by 3 to 5% in energy and no other by over 1%. In 30, grains 1.7 times as thick changed the energy by 1.3% on average (at most 6.5%), and the excess volume by 0.03 Å (10% of its mean). Relaxing 13 again, with no symmetry and the program's own tolerances and test for saddles, left 12 within 0.5%, while one grain of the other transformed. On six, VASP's r²SCAN was within 3% of our DFT code's in the work of separation, and in the energy within 4%, or 0.003 J/m² for a twin of 0.02.", "doubts": ["Its work of separation is an upper bound, as a larger repeat or a further search may find a weaker cut."], "geometry": {"relation": "The upper grain is the lower one turned by 180° about the boundary's normal.", "disorientation_deg": 97, "lower_grain's_directions": {"x": "[01-1]"}, "r²SCAN_lattice_constants_A": [4.779, 8.228, 8.521], "space_group": "Fddd", "in_series": ["twins by 180° about the boundary's normal"]}, "boundary_energy_J_m2": {"r²SCAN": 0.612, "PBEsol": 0.6, "RPBE": 0.552}, "work_of_separation_J_m2": {"r²SCAN": 3.48, "PBEsol": 3.94, "RPBE": 3.04}, "agreement": "The methods agree on the sign of the boundary's energy, and span 10% of r²SCAN's value. The methods agree on the sign of the work of separation, and span 26% of r²SCAN's value.", "r²SCAN_form": {"about": "A bond joins unlike atoms within 3.47 Å, so any between like atoms go uncounted. An atom is disturbed if its nearest shells, of twelve or more atoms, lie, as a root mean square, over a tenth of the shortest bond from their places in either grain. A hole's radius is the distance from its middle to the nearest nucleus. Counts are for one boundary.", "excess_volume_A3_per_A2": 0.06, "repeat_in_coincidence_cells": 1, "repeat's_area_A2": 45.9, "the_boundary's_plane_is": "a mirror", "disturbed_atoms_per_nm2": 13.1, "net_bonds_missing_per_nm2": 0.0, "bonds_cut_in_separation_per_nm2": 30.5, "shortest_distances_A": {"bicrystal": {"Si–Si": 2.45, "Si–Ti": 2.46, "Ti–Ti": 3.02}, "bulk": {"Si–Si": 2.52, "Si–Ti": 2.55, "Ti–Ti": 3.19}}, "roomiest_hole's_radius_A": {"bicrystal": 1.8, "bulk": 1.74}}, "r²SCAN_sites": {"about": "The 12 most disturbed of the boundary's unlike sites, and then the bulk's.", "columns": ["element", "height_over_the_boundary_A", "in_each_repeat", "bonds", "shortest_bond_A", "mean_bond_A", "voronoi_volume_A3", "bader_charge_e"], "rows": [["Si", 0.0, 1, 5, 2.46, 2.54, 13.4, -0.77], ["Si", 0.0, 1, 4, 2.59, 2.63, 13.2, -0.5], ["Ti", 0.0, 1, 9, 2.46, 2.61, 13.6, 1.19], ["Si", 0.0, 1, 5, 2.65, 2.79, 14.8, -0.58], ["Ti", 0.0, 1, 11, 2.59, 2.77, 15.0, 1.29], ["Si", 0.0, 1, 6, 2.57, 2.74, 14.8, -0.71], ["Si", 2.03, 2, 5, 2.56, 2.72, 14.3, -0.55], ["Si", 1.66, 2, 5, 2.64, 2.68, 14.0, -0.62], ["Si", 1.6, 2, 5, 2.59, 2.67, 14.0, -0.61], ["Si", 2.15, 2, 5, 2.46, 2.67, 14.2, -0.64], ["Ti", 2.08, 2, 10, 2.46, 2.7, 14.3, 1.24], ["Ti", 1.63, 2, 10, 2.53, 2.66, 14.0, 1.24], ["Ti", "bulk", null, 10, 2.55, 2.67, 14.0, 1.25], ["Si", "bulk", null, 5, 2.55, 2.67, 13.9, -0.62]]}, "r²SCAN_structure": {"about": "The relaxed bicrystal, in Cartesian Å. One boundary lies at z = 12.83, and the other at about 0.", "cell": [[5.923, 0.0, 0.0], [2.858, 7.755, 0.0], [0.0, 0.0, 25.652]], "atoms": ["Si 2.82 3.09 0.00", "Si 3.77 5.79 0.00", "Si 5.58 2.03 0.00", "Si 6.55 4.56 0.00", "Ti 1.76 0.55 0.00", "Ti 7.51 7.19 0.00", "Si 5.56 6.41 1.60", "Ti 4.58 3.88 1.63", "Si 3.71 1.27 1.66", "Si 2.47 5.31 2.03", "Ti 1.55 2.73 2.08", "Si 0.63 0.16 2.15", "Si 5.45 2.00 3.43", "Si 6.48 4.60 3.47", "Ti 7.41 7.18 3.47", "Si 2.53 0.90 3.88", "Ti 4.44 6.07 3.90", "Si 3.51 3.50 3.93", "Si 2.41 5.34 5.25", "Ti 1.48 2.76 5.28", "Si 0.55 0.18 5.30", "Si 5.37 4.23 5.71", "Ti 4.44 1.66 5.73", "Si 6.36 6.84 5.76", "Si 2.42 0.92 7.07", "Ti 4.34 6.10 7.10", "Si 3.41 3.52 7.11", "Si 8.23 7.57 7.52", "Ti 7.30 4.99 7.55", "Si 6.37 2.42 7.58", "Si 5.27 4.25 8.90", "Ti 4.34 1.68 8.93", "Si 6.25 6.85 8.95", "Ti 1.37 0.57 9.35", "Si 2.30 3.16 9.35", "Si 3.33 5.75 9.40", "Si 8.15 7.60 10.68", "Ti 7.23 5.03 10.75", "Si 6.31 2.44 10.80", "Si 5.07 6.48 11.16", "Ti 4.20 3.88 11.20", "Si 3.22 1.35 11.23", "Si 5.96 4.67 12.83", "Si 5.02 1.96 12.83", "Si 3.20 5.72 12.83", "Si 2.23 3.19 12.83", "Ti 7.02 7.21 12.83", "Ti 1.27 0.57 12.83", "Si 3.22 1.35 14.42", "Ti 4.20 3.88 14.46", "Si 5.07 6.48 14.49", "Si 6.31 2.44 14.85", "Ti 7.23 5.03 14.90", "Si 8.15 7.60 14.97", "Si 3.33 5.75 16.25", "Si 2.30 3.16 16.30", "Ti 1.37 0.57 16.30", "Si 6.25 6.85 16.70", "Ti 4.34 1.68 16.73", "Si 5.27 4.25 16.75", "Si 6.37 2.42 18.07", "Ti 7.30 4.99 18.10", "Si 8.23 7.57 18.13", "Si 3.41 3.52 18.54", "Ti 4.34 6.10 18.55", "Si 2.42 0.92 18.58", "Si 6.36 6.84 19.90", "Ti 4.44 1.66 19.92", "Si 5.37 4.23 19.94", "Si 0.55 0.18 20.35", "Ti 1.48 2.76 20.38", "Si 2.41 5.34 20.41", "Si 3.51 3.50 21.73", "Ti 4.44 6.07 21.75", "Si 2.53 0.90 21.78", "Ti 7.41 7.18 22.18", "Si 6.48 4.60 22.18", "Si 5.45 2.00 22.22", "Si 0.63 0.16 23.50", "Ti 1.55 2.73 23.58", "Si 2.47 5.31 23.63", "Si 3.71 1.27 23.99", "Ti 4.58 3.88 24.02", "Si 5.56 6.41 24.06"]}, "notes_on_the_results": {"doubts": ["In r²SCAN the cleaved cell is spin-polarised."]}, "run_times": ["search for the boundary's low forms, on the learned potential NEP89 (in LAMMPS) and the learned potential PET-MAD, 2 runs: 426 to 567 s each on 16 vCPUs (AMD EPYC).", "r²SCAN relaxation of the bulk, in our DFT code (6 atoms): 95 s on 16 vCPUs (AMD EPYC).", "r²SCAN relaxation of one form of the boundary, with single points of it and of the perfect crystal, in our DFT code (84 atoms): 239 s on 16 vCPUs (AMD EPYC).", "r²SCAN single points of the bicrystal and the perfect crystal, in our DFT code (84 atoms): 624 s on 16 vCPUs (AMD EPYC).", "search for the weakest cut, on the learned potential PET-MAD (84 atoms): 113 s on 16 vCPUs (AMD EPYC).", "r²SCAN relaxation and single point of the cleaved cell, in our DFT code, 2 runs (84 atoms): 865 to 1,770 s each on 16 vCPUs (AMD EPYC).", "PBEsol relaxation of the bulk, in our DFT code (6 atoms): 78 s on 16 vCPUs (AMD EPYC).", "PBEsol single points of the bicrystal and the perfect crystal, in our DFT code (84 atoms): 306 s on 16 vCPUs (AMD EPYC).", "PBEsol single point of the cleaved cell, in our DFT code (84 atoms): 357 s on 16 vCPUs (AMD EPYC).", "RPBE relaxation of the bulk, in our DFT code (6 atoms): 65 s on 16 vCPUs (AMD EPYC).", "RPBE single points of the bicrystal and the perfect crystal, in our DFT code (84 atoms): 201 s on 16 vCPUs (AMD EPYC).", "RPBE single point of the cleaved cell, in our DFT code (84 atoms): 330 s on 16 vCPUs (AMD EPYC)."]}